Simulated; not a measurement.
{"series": "Adsorption of F2 on hydroxylated HfO₂", "what_changes": "its form and face", "about": "These values are gathered from the members' own records, and the series may have further members that aren't given here. A pair of members is compared in the methods that have both. The methods disagree on it if two put it in opposite orders, each by more than any stated margin, and it's otherwise too close to tell if one is within that margin. Signs are counted likewise. A percentage is null where the mean size is within the margin. Agreement between methods doesn't show that they're right.", "quantities": [{"quantity": "adsorption energy, in eV", "methods_and_checks": ["Plane-wave PAW DFT, with one adsorbate in a periodic slab's cell. A learned potential proposed the poses, r²SCAN+rVV10 relaxed the best, and the other functionals took its lowest structure, which they relaxed again on metals and left as it was elsewhere, so another form may be lower in them. Each value is for the lowest structure found in which the adsorbate stays whole, counted from the clean slab and the free adsorbate, and is negative for binding. A member that reacted in every start, or in effect in its lowest structure, is missing. Reactions weren't searched for and no barrier was calculated, so a member with no remark on a lower product may be only metastable too. Members can also differ in their cell, as each one's coverage shows, and unlike surfaces in their slab's thickness and in how fully they're ended."], "members": [{"member": "hydroxylated monoclinic HfO₂(-111), with 2.3 terminal OH and 2.3 bridging OH per nm²", "note": "0.8 per nm²; no bond to the surface; the search also met a lower product of a reaction, at -4.74 eV in r²SCAN+rVV10; its class is unchecked against measurements", "r²SCAN+rVV10": -0.25, "rev-vdW-DF2": -0.25, "RPBE-D3": -0.15, "HSE06-D3": 0.01, "ωB97M-V": 0.02}, {"member": "hydroxylated monoclinic HfO₂(001), with 7.6 bridging OH per nm²", "note": "0.9 per nm²; no bond to the surface; the search also met a lower product of a reaction, at -4.22 eV in r²SCAN+rVV10; its class is unchecked against measurements", "r²SCAN+rVV10": -0.22, "rev-vdW-DF2": -0.24, "RPBE-D3": -0.2, "HSE06-D3": 0.0, "ωB97M-V": 0.02}], "agreement": {"margin": 0.05, "all methods": {"on_each_member's_sign": {"agree": 0, "disagree": 0, "too_close_to_tell": 2}, "on_each_pair's_order": {"agree": 0, "disagree": 0, "too_close_to_tell": 1}}, "rev-vdW-DF2 against r²SCAN+rVV10": {"on_each_member's_sign": {"agree": 2, "disagree": 0}, "on_each_pair's_order": {"agree": 0, "disagree": 0, "too_close_to_tell": 1}, "mean_difference": -0.01, "mean_absolute_difference_as_percent_of_the_mean_size": 4.3, "mean_absolute_difference_in_changes_between_members_as_percent_of_their_mean_size": null}, "RPBE-D3 against r²SCAN+rVV10": {"on_each_member's_sign": {"agree": 2, "disagree": 0}, "on_each_pair's_order": {"agree": 0, "disagree": 0, "too_close_to_tell": 1}, "mean_difference": 0.06, "mean_absolute_difference_as_percent_of_the_mean_size": 25.5, "mean_absolute_difference_in_changes_between_members_as_percent_of_their_mean_size": null}, "HSE06-D3 against r²SCAN+rVV10": {"on_each_member's_sign": {"agree": 0, "disagree": 0, "too_close_to_tell": 2}, "on_each_pair's_order": {"agree": 0, "disagree": 0, "too_close_to_tell": 1}, "mean_difference": 0.24, "mean_absolute_difference_as_percent_of_the_mean_size": 102.1, "mean_absolute_difference_in_changes_between_members_as_percent_of_their_mean_size": null}, "ωB97M-V against r²SCAN+rVV10": {"on_each_member's_sign": {"agree": 0, "disagree": 0, "too_close_to_tell": 2}, "on_each_pair's_order": {"agree": 0, "disagree": 0, "too_close_to_tell": 1}, "mean_difference": 0.255, "mean_absolute_difference_as_percent_of_the_mean_size": 108.5, "mean_absolute_difference_in_changes_between_members_as_percent_of_their_mean_size": null}}}]}